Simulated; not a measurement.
{"property": "local vibrational modes of a defect", "host": "monoclinic ZrO₂", "formula": "ZrO2", "defect": "Al on a site of Zr paired with C on a site of O", "symbol": "Al_Zr–C_O", "charge": "+1", "space_group_of_the_host": "P2_1/c", "series": ["Local modes of C on a site of O paired with another defect, in monoclinic ZrO₂", "Local modes of Al_Zr–C_O in monoclinic ZrO₂, by charge", "Local modes of Al_Zr–C_O(+1) across hosts"], "method": "Every value is calculated by DFT, and not measured, in the plane-wave PAW program VASP 6.6.1, and is in the meta-GGA r²SCAN unless it's under another method's name. The cell has 72 sites, on the lattice of r²SCAN in our DFT code, with one mean-value k-point, a cutoff of 500 eV and the PAW files Al, C_GW_new, O_GW_new and Zr_sv_GW. Its charge has a uniform background, and its forces no correction for that. Each run began with a rough one in PBEsol, from neutral atoms, whose mismatch in charge can set off a BRMIX warning there. The form and spin that it starts from were the lowest at this charge in HSE06, in a search of many sites, shapes and spins in our DFT code, on an earlier build, in which this charge is stable for some Fermi levels. That leaves out states whose carrier spreads into the host's bands. Such a search misses a lower form in about 4% of cases. r²SCAN relaxed that start, and moved each light atom (C#2 and Al#1) by ±0.02 Å along three axes. The other force constants began as the perfect supercell's in r²SCAN, with guessed springs for new bonds. Those that a local mode needs were then calculated, by further moves along it, until at least 95% of it lay along calculated moves. That analysis is by our own code. To compare methods, the screened hybrid HSE06 and the GGAs PBEsol and RPBE were each set to relax the defect in that cell, and to move it there along the highest of those modes, up to three (only the highest of a degenerate set), allowing for a small change in their shape. All keep that one lattice. Each method's own would change its values. There is no dispersion term, spin–orbit coupling, temperature or zero-point expansion of the lattice.", "lab_check": "For modes of heavier atoms, r²SCAN passed a check against 45 measured lines in semiconductors, with none in an oxide. It found no mode for one. Its harmonic values of the rest were 2.0% off on average and 9% at worst, and its changes between defects in one host were 8% off, with the right sign in 269 of the 270 that were over 3%. HSE06 was about 2% off, and PBEsol and RPBE 3 to 4% too low. Over both H and heavier atoms, 45 isotope shifts were 4.6% off. Most of the measured lines were read in abstracts, reviews and tables, and no mode in a gap of the host's bands was among them.", "known_error": "In 95 defects in oxides, nitrides and other crystals with wide gaps, a cell of about twice this size changed local modes by 0.5% on average and 2.6% at most, but for one that relaxed otherwise. A 2×2×2 k-mesh changed those of about 120 defects by 0.2% on average and 3% at most. Harder PAW files at 950 eV changed 115 defects' modes by 0.5% on average and 7% at most. Moving every atom changed three defects' by at most 0.2%. A mode near a band's edge can count as local in one cell and not in another, and one can be missed if it's weakly localised, above all in a gap, or if it lies mostly on a displaced neighbour. Under 1,000 cm⁻¹ HSE06's values, which come from its forces, are now and then rough. ", "definitions": "A local mode here lies outside the perfect crystal's phonon bands (over 1% above their top, or in a gap and 2.5% clear of them), and has at least 30% of its kinetic energy on the light atoms and their neighbours. The defect's other atoms may have modes of their own, which are given apart, and only where they were calculated and lie over 2% above the bands. The point group is that of the atoms within about 3 Å of the defect, to 0.05 Å. Modes that it makes degenerate are given as one, at their mean, since the cell's shape and its k-points can split them, and can lower the point group too. Wavenumbers are harmonic unless they're called anharmonic, and are for each element's commonest isotope. Whether a mode shows in infrared absorption or Raman scattering isn't calculated. A light atom's force constants and own wavenumbers are with every other atom held, along its three principal axes, and aren't lines of a spectrum. Its quartiles are those of the wavenumbers among which its kinetic energy along that axis is shared once all atoms move. Inside the host's bands these are rough, since they rest mostly on the perfect crystal's force constants, and are no sharp lines. A small v is a vacancy.", "structure_in_r²SCAN": {"shape": "One Al lies 0.71 Å from a 7-fold site of Zr, with 4 O at 1.84 to 1.94 Å and 1 C at 1.92 Å. One C lies between the sites, with 2 O at 1.43 to 1.49 Å, 1 Al at 1.92 Å and 1 Zr at 2.40 Å. A 3-fold site of O is empty, 2.60 Å from the Al and 1.50 Å from the C. Those two atoms are 1.92 Å apart.", "point_group": "C1", "atoms_Å": {"Al#1": "0.000 0.000 0.000", "C#2": "-1.808 -0.480 -0.426", "O#3": "-2.134 -1.517 0.509", "O#4": "-1.643 -1.107 -1.765", "O#5": "0.117 1.300 1.292", "O#6": "0.930 -1.244 -1.092", "O#7": "0.482 1.348 -1.268", "O#8": "0.450 -1.191 1.464", "Zr#9": "-3.178 0.153 -2.290"}, "largest_force_left_eV/Å": 0.002}, "electrons_in_r²SCAN": {"net_spin_μB": 0, "least_gap_within_one_spin_at_the_k_point_eV": 2.09, "energies_of_other_net_spins_above_it_unrelaxed_eV": {"2 μB": 2.28}}, "top_of_the_host's_phonon_bands_in_r²SCAN": "806 cm⁻¹, from the force constants of a perfect cell of 144 sites. Those lack the long-range field of the longest longitudinal optical waves, which may lie higher, or in a gap. Without that field a gap among the optical bands can also close, and a mode in it then isn't listed.", "local_modes": [{"r²SCAN_wavenumber_cm⁻¹": 987, "degeneracy": 1, "lies": "22% above the host's phonon bands", "motion": "C#2 moves to and fro between O#3 and Al#1, lengthening one distance as it shortens the other: an asymmetric stretch.", "shares_of_its_kinetic_energy": {"C#2": 0.68, "O#3": 0.2, "Al#1": 0.06, "O#4": 0.06}, "moves_for_a_longest_of_1": {"Al#1": "0.19 0.03 0.05", "C#2": "-0.71 -0.70 -0.09", "O#3": "0.23 0.37 -0.17", "O#4": "-0.02 0.18 0.16"}, "changes_of_bonds_with_those_moves": {"C#2–O#3": -1.04, "C#2–O#4": -0.52, "Al#1–C#2": 1.06, "C#2–Zr#9": -0.29}, "isotopes_in_r²SCAN": [{"change": "¹³C in place of ¹²C at C#2", "wavenumber_cm⁻¹": 962, "shift_cm⁻¹": -25.7}, {"change": "¹⁸O in place of ¹⁶O at O#3", "wavenumber_cm⁻¹": 977, "shift_cm⁻¹": -9.9}], "by_method_cm⁻¹": {"r²SCAN": 987, "HSE06": 1016, "PBEsol": 981, "RPBE": 969}, "methods'_range_as_%_of_their_mean": 4.7}], "light_atoms_in_r²SCAN": [{"atom": "C#2", "neighbours_Å": {"O#3": 1.434, "O#4": 1.488, "Al#1": 1.918, "Zr#9": 2.398}, "principal_axes": [{"axis": "-0.77 -0.61 -0.18", "force_constant_eV/Å²": 33.2, "own_wavenumber_cm⁻¹": 867, "quartiles_cm⁻¹": [740, 990, 990]}, {"axis": "0.24 -0.53 0.81", "force_constant_eV/Å²": 19.2, "own_wavenumber_cm⁻¹": 660, "quartiles_cm⁻¹": [520, 670, 810]}, {"axis": "-0.59 0.58 0.56", "force_constant_eV/Å²": 12.8, "own_wavenumber_cm⁻¹": 539, "quartiles_cm⁻¹": [360, 530, 660]}]}, {"atom": "Al#1", "neighbours_Å": {"O#5": 1.836, "O#6": 1.899, "O#7": 1.913, "C#2": 1.918, "O#8": 1.94}, "principal_axes": [{"axis": "-0.75 -0.54 -0.38", "force_constant_eV/Å²": 28.5, "own_wavenumber_cm⁻¹": 536, "quartiles_cm⁻¹": [370, 440, 650]}, {"axis": "-0.63 0.44 0.63", "force_constant_eV/Å²": 18.8, "own_wavenumber_cm⁻¹": 435, "quartiles_cm⁻¹": [290, 400, 510]}, {"axis": "0.17 -0.72 0.68", "force_constant_eV/Å²": 14.4, "own_wavenumber_cm⁻¹": 381, "quartiles_cm⁻¹": [280, 380, 410]}]}], "bonds_by_method_Å": {"mean from C#2 to O#3 and O#4": {"r²SCAN": 1.461, "HSE06": 1.448, "PBEsol": 1.445, "RPBE": 1.467}, "mean from Al#1 to O#5 and O#6": {"r²SCAN": 1.868, "HSE06": 1.871, "PBEsol": 1.88, "RPBE": 1.88}}, "host_crystal": {"primitive_cell_Å": ["5.1534 0.0000 -0.0098", "0.0000 5.2249 0.0000", "-0.8617 0.0000 5.2606"], "supercell_matrices": {"72 sites": [[-1, 1, 1], [-1, -1, 1], [1, 0, 2]]}}, "run_times": ["r²SCAN relaxation, force constants and local modes, in VASP, in the small cell (72 atoms): 2,927 s on 16 vCPUs (Intel Xeon).", "HSE06 relaxation and displacements, in VASP, in the small cell (72 atoms): 2,356 s on 32 vCPUs (AMD EPYC).", "PBEsol relaxation and displacements, in VASP, in the small cell (72 atoms): 440 s on 16 vCPUs (Intel Xeon).", "RPBE relaxation and displacements, in VASP, in the small cell (72 atoms): 496 s on 16 vCPUs (AMD EPYC).", "r²SCAN single point at another spin, in VASP, in the small cell (72 atoms): 216 s on 16 vCPUs (AMD EPYC)."]}